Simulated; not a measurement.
{"film": "amorphous In–Si oxide (In:Si = 5:1)", "defect": "an oxygen vacancy", "series": "Oxygen vacancies in amorphous In–Si oxide (In:Si = 5:1), from site to site", "method": "Plane-wave PAW DFT in our DFT code, at the one k-point (¼, ¼, ¼) and at the film's own fixed lattice. r²SCAN found the structures, with the middle of a smooth cutoff at 330 eV in the searches and then at 540 eV. HSE06, DD-PBE0 and HISS are single points at those structures, at 510 eV. DD-PBE0 has 1/ε∞ = 0.274 of exact exchange, by the film's calculated ε∞, and HISS is a double range-separated hybrid. An even number of electrons was relaxed without spin, and then tested for a lower magnetic state in r²SCAN, but in the hybrids only at saddles with a narrow gap. \"HSE06, relaxed\" is no single point, but has each structure converged again in HSE06. At each charge DFT relaxed starting structures about the site, and for a full shell that stayed there a learned potential proposed more. The lowest form at the site was taken, which needn't be the lowest in the cell. Where hops were searched, it then settled, step by step, into any lower minimum that it reaches with its electrons kept, either over less than 0.2 eV or, if that minimum is no hop away, by a way no higher than its lowest hop. Values are for the settled form unless they say otherwise. A vacancy lies at that O site of the perfect film which is left over when all O are matched to those by the least movement, so it can move while trapped electrons stay on some of the same metals. An ionised one often settles at another site, and its main level then includes that move. Annealing, which wasn't done, would let an ionised one find lower sites and the glass close up further about it, and so raise its levels. Where no other start held two electrons, some moved metals or an O by 1 to 3 Å to make room for them, and how fast such a form arises is unknown. A hop moves an O or H by over 1.5 Å to another site, or changes what an H is bonded to. It keeps any trapped electrons at every minimum and saddle on its way, and in r²SCAN has a barrier back of at least 0.15 eV. Its barrier is r²SCAN's highest saddle over the start, with no zero-point energy or correction for images. Where it has several, those within 0.1 eV of that one were tested too, and some lower ones, as where its prefactor is large. Its rate adds the waiting time over any of them that lengthens the wait by a quarter or more in some method. An untested one may still be the slowest. A rate is along that one way, and counts no time in any minimum but the start. A hop's end may fall further. A single hop may be undone, so these aren't the activation energies of diffusion. Climbing-image nudged elastic bands (NEBs) ran towards the likeliest neighbouring minima. A saddle was sought at each hump, and any that converged was relaxed down both sides, until saddles, or NEBs with no hump, joined the two ends, or a few rounds had run. The lowest hops found are given, with each sort of end in turn. Rates are from harmonic transition-state theory with quantum modes and no thermal expansion, times Skodje and Truhlar's tunnelling factor for a parabolic barrier. A prefactor is one saddle's rate divided by exp(−barrier/kT), so it includes the zero-point energy, which the barrier leaves out. Every method's rate has r²SCAN's prefactor, in which any other mode within 15 cm⁻¹ of zero counts as 15. The modes are the whole cell's, at the lower cutoff. Structures and charges are r²SCAN's. A metal counts as bonded to O and to H within 2.65 and 2.45 Å for In and 2.15 and 1.95 Å for Si. A bond to O is broken or made if it passes that by 0.15 Å on both sides. Coordinates are in Å from the O, the vacant site, the H or the middle of two H.", "film's_making": "The film is modelled by 6 cubic and periodic cells of 155 atoms, with no surface and no hydrogen of their own. They're fully oxidised (In at +3, Si at +4), so no cation dopes them, and they have no carriers. A learned potential cooled each from a melt, at 30 K/ps from 1,900 to 700 K, at no pressure. Its cations began mixed at random, and cells so small can't show whether they would separate. r²SCAN relaxed the cells to zero pressure, though a cube keeps a shear stress, mostly of 1 to 2 GPa, and aged them: it put a vacancy (neutral, and +2) or a proton at each O, or a hydride beside each metal atom, relaxed, undid that and relaxed again, and kept forms that were over 0.04 eV lower with no O–O or metal–metal bond. A wider search can still find lower ones. A sputtered or ALD film isn't made so, and its structure may differ.", "known_errors": "A random sample of defects was repeated, across some tens of amorphous oxides of In or Sn with various other cations. At the same structures, 55 r²SCAN barriers differed in VASP by 0.04 eV (root mean square; 5% of their mean). Against the RPA at the same structures, 227 barriers differed by 14% of their mean in r²SCAN, 8% in HSE06, 7% in DD-PBE0 and 18% in HISS (root mean squares). On average r²SCAN's were 7% lower, and HISS's 7% higher. The following tests are of the same methods in amorphous In–Ga–Zn oxides, and not in this film. At 34 sites r²SCAN's search was repeated with twice the effort and another seed. Of their 50 lowest barriers, 37 stayed within 0.05 eV. The rest moved by a median of 24%, and three several-fold, mostly as the defect began in another form. At the full cutoff and with opposite finite differences, 12 hops' r²SCAN prefactors moved by 0.08 of a decade (root mean square; 20%), but the harmonic approximation itself wasn't tested. Converged again in cells eight times as large, in r²SCAN at the lower cutoff, 61 barriers moved by 0.10 eV (root mean square; 12% of their mean), and most where the defect rearranges the film widely. Nine more had saddles whose filled level lay over r²SCAN's conduction edge or within 0.3 eV of it, and at least four of those ionised. Even with their electrons kept at the defect, the nine fell by 25% on average (17% in HSE06 at those structures), and two by over 75%. ", "lab_check": "Nothing that this method gives for defects in this film has been checked against measurements. Against six measured amorphous oxides with Sn or Mg, HSE06's gaps were on average 31% too narrow, and HISS's and DD-PBE0's 12 and 15% off (root mean squares). What follows is of the same method in oxides of In, Ga and Zn alone. We found no measured barrier or rate that is known to be this defect's, so these values are unchecked. Models of films' anneals and transistors' drift that were built on like calculations have missed their tests against measurements.", "cell": {"atoms": "In50 Si10 O95", "side_Å": 12.83, "film's_density_g/cm³": 6.14}, "site": "cell 3, site 83 (In3), an O that was chosen at random, apart from its cell's others", "charges": [{"charge": "+2", "start": {"vacant_O_site_in_the_perfect_film": {"its_metals_(and_how_many_O_each_has)": "In at 2.05 Å (6 O), In at 2.08 Å (6 O), In at 2.14 Å (6 O)", "Bader_charge_e": -1.28, "electron's_potential_energy_over_the_mean_at_O_eV": 0.65}}, "search": "13 relaxations at neighbouring places, 43 NEBs and 35 saddles", "hops": [{"hop": "the vacancy moves", "saddles_on_the_way": 1, "film's_change": {"furthest_move": "O by 1.97 Å", "move_over_0.5_Å": "7 O and 4 In", "bonds_broken": "8 In–O", "bonds_made": "4 In–O"}, "saddle": {"its_unstable_mode_moves_most": "O", "moving_O's_metals": "In at 2.04 Å (5 O), In at 2.10 Å (6 O), In at 2.21 Å (5 O)", "atoms_within_3.5_Å_of_the_moving_O_xyz": "O 0.00 0.00 0.00; In 1.55 -0.61 -1.18; In 0.26 0.85 1.90; In -1.70 -0.75 -1.20; O -0.01 -1.68 -2.09; O -1.66 1.70 1.44; O -1.72 -0.76 2.23; Si -2.68 0.42 1.47; O 0.90 2.74 1.16; O -3.13 -0.14 0.06; O 2.55 -1.90 0.23; O 1.95 -0.19 2.53; O 3.20 0.65 -0.51; In 1.11 -2.80 1.52; In 0.62 3.25 -0.87", "imaginary_wavenumber_cm⁻¹": 51}, "end": {"metals_about_the_emptied_site": "In3"}, "end_over_the_start_eV": {"r²SCAN": 0.07, "HSE06": 0.17, "DD-PBE0": 0.2, "HISS": 0.28, "HSE06, relaxed": 0.13}, "barrier_eV": {"r²SCAN": 0.44, "HSE06": 0.42, "DD-PBE0": 0.44, "HISS": 0.46, "HSE06, relaxed": 0.41}, "barrier's_range_across_methods": {"eV": 0.05, "percent_of_their_mean": 11}, "repeats": [{"method": "Exact exchange with RPA correlation in our DFT code, on r²SCAN's orbitals, with a screening cutoff of 200 eV and at the same k-point and structures. The program warns of so coarse a mesh, but in one InGaZnO₄ cell a 2×2×2 one moved a level and two barriers by under 0.01 eV (about 1% of a barrier).", "barrier_eV": 0.44}], "zero-point_change_eV": -0.01, "rates": {"100 °C": {"prefactor_THz": 5.6, "log10_of_the_rate_per_second": {"r²SCAN": 6.8, "HSE06": 7.0, "DD-PBE0": 6.9, "HISS": 6.5, "HSE06, relaxed": 7.2}, "range_in_decades": 0.7}, "250 °C": {"prefactor_THz": 5.6, "log10_of_the_rate_per_second": {"r²SCAN": 8.5, "HSE06": 8.7, "DD-PBE0": 8.5, "HISS": 8.3, "HSE06, relaxed": 8.8}, "range_in_decades": 0.5}, "400 °C": {"prefactor_THz": 5.7, "log10_of_the_rate_per_second": {"r²SCAN": 9.5, "HSE06": 9.6, "DD-PBE0": 9.5, "HISS": 9.3, "HSE06, relaxed": 9.7}, "range_in_decades": 0.4}}}, {"hop": "the vacancy moves", "saddles_on_the_way": 2, "at_the_highest": "a rearrangement on the way", "film's_change": {"furthest_move": "O by 2.06 Å", "move_over_0.5_Å": "23 O, 6 In and 1 Si", "bonds_broken": "16 In–O", "bonds_made": "12 In–O"}, "saddle": {"its_unstable_mode_moves_most": "O", "moving_O's_metals": "Si at 1.62 Å (4 O), In at 2.15 Å (5 O)", "atoms_within_3.5_Å_of_the_moving_O_xyz": "O 0.00 0.00 0.00; Si 0.34 1.30 -0.91; In -1.15 -1.50 1.02; O 1.58 1.05 -1.95; O 0.93 2.56 -0.01; O -0.95 2.02 -1.59; In 1.44 1.56 1.84; O -2.60 0.49 1.04; O 2.76 0.67 0.51; O -1.95 -2.50 -0.52; In -1.58 -1.63 -2.34; O 0.47 -3.14 0.80; In -2.82 1.60 -0.83; In 1.72 -0.81 -2.81", "imaginary_wavenumber_cm⁻¹": 76}, "end": {"metals_about_the_emptied_site": "In2Si"}, "end_over_the_start_eV": {"r²SCAN": 0.34, "HSE06": 0.26, "DD-PBE0": 0.25, "HISS": 0.16, "HSE06, relaxed": 0.27}, "barrier_eV": {"r²SCAN": 0.84, "HSE06": 0.8, "DD-PBE0": 0.82, "HISS": 0.81, "HSE06, relaxed": 0.78}, "barrier's_range_across_methods": {"eV": 0.06, "percent_of_their_mean": 8}, "zero-point_change_eV": -0.04, "other_saddles_that_slow_it": [{"over_r²SCAN's_highest_eV": {"r²SCAN": -0.17, "HSE06": -0.16, "DD-PBE0": -0.16, "HISS": -0.18}, "imaginary_wavenumber_cm⁻¹": 56, "zero-point_change_eV": -0.03, "prefactor_THz": {"100 °C": 70.0, "250 °C": 66.0, "400 °C": 64.0}}], "rates": {"100 °C": {"prefactor_THz": 440.0, "log10_of_the_rate_per_second": {"r²SCAN": 3.2, "HSE06": 3.8, "DD-PBE0": 3.6, "HISS": 3.7, "HSE06, relaxed": 4.1}, "range_in_decades": 0.8}, "250 °C": {"prefactor_THz": 400.0, "log10_of_the_rate_per_second": {"r²SCAN": 6.4, "HSE06": 6.8, "DD-PBE0": 6.7, "HISS": 6.8, "HSE06, relaxed": 7.0}, "range_in_decades": 0.6}, "400 °C": {"prefactor_THz": 380.0, "log10_of_the_rate_per_second": {"r²SCAN": 8.1, "HSE06": 8.4, "DD-PBE0": 8.3, "HISS": 8.4, "HSE06, relaxed": 8.6}, "range_in_decades": 0.4}}, "notes": ["Its rates count the other saddle given too, while the barrier and the prefactor beside them are those of r²SCAN's highest alone. A height over it is from single points at both saddles, as the search left them, with spin tested only at a narrow gap. Relaxed HSE06 takes HSE06's."]}, {"hop": "the vacancy moves", "saddles_on_the_way": 7, "at_the_highest": "a rearrangement on the way", "film's_change": {"furthest_move": "O by 2.21 Å", "move_over_0.5_Å": "32 O, 14 In and 1 Si", "bonds_broken": "18 In–O", "bonds_made": "20 In–O"}, "saddle": {"its_unstable_mode_moves_most": "O", "moving_O's_metals": "In at 2.18 Å (6 O), In at 2.22 Å (5 O), In at 2.36 Å (6 O), In at 2.63 Å (6 O)", "atoms_within_3.5_Å_of_the_moving_O_xyz": "O 0.00 0.00 0.00; In 2.17 0.15 -0.19; In -0.37 -2.12 -0.52; In -2.16 0.22 0.93; In -1.15 1.18 -2.04; O 1.58 -1.82 -1.26; O -1.09 -1.14 2.23; O -2.35 -1.42 -0.46; In 0.76 -0.22 2.74; O 0.10 2.76 -1.33; O 2.43 1.39 1.53; O -2.79 1.41 -0.79; O 2.31 1.45 -1.82; O -2.08 2.23 1.63", "imaginary_wavenumber_cm⁻¹": 118}, "end": {"metals_about_the_emptied_site": "In3Si"}, "end_over_the_start_eV": {"r²SCAN": 0.05, "HSE06": 0.1, "DD-PBE0": 0.1, "HISS": 0.09, "HSE06, relaxed": 0.01}, "barrier_eV": {"r²SCAN": 0.93, "HSE06": 1.09, "DD-PBE0": 1.13, "HISS": 1.28, "HSE06, relaxed": 1.03}, "barrier's_range_across_methods": {"eV": 0.36, "percent_of_their_mean": 33}, "zero-point_change_eV": -0.09, "other_saddles_that_slow_it": [{"over_r²SCAN's_highest_eV": {"r²SCAN": -0.09, "HSE06": -0.15, "DD-PBE0": -0.16, "HISS": -0.26}, "imaginary_wavenumber_cm⁻¹": 48, "zero-point_change_eV": -0.06, "prefactor_THz": {"100 °C": 180.0, "250 °C": 150.0, "400 °C": 130.0}}], "rates": {"100 °C": {"prefactor_THz": 670.0, "log10_of_the_rate_per_second": {"r²SCAN": 2.2, "HSE06": 0.1, "DD-PBE0": -0.5, "HISS": -2.5, "HSE06, relaxed": 0.9}, "range_in_decades": 4.7}, "250 °C": {"prefactor_THz": 490.0, "log10_of_the_rate_per_second": {"r²SCAN": 5.6, "HSE06": 4.1, "DD-PBE0": 3.7, "HISS": 2.3, "HSE06, relaxed": 4.7}, "range_in_decades": 3.3}, "400 °C": {"prefactor_THz": 420.0, "log10_of_the_rate_per_second": {"r²SCAN": 7.5, "HSE06": 6.4, "DD-PBE0": 6.1, "HISS": 5.0, "HSE06, relaxed": 6.8}, "range_in_decades": 2.4}}, "notes": ["Its rates count the other saddle given too, while the barrier and the prefactor beside them are those of r²SCAN's highest alone. A height over it is from single points at both saddles, as the search left them, with spin tested only at a narrow gap. Relaxed HSE06 takes HSE06's."]}]}, {"charge": "0", "start": {"vacant_O_site_in_the_perfect_film": {"its_metals_(and_how_many_O_each_has)": "In at 2.05 Å (6 O), In at 2.08 Å (6 O), In at 2.14 Å (6 O)", "Bader_charge_e": -1.28, "electron's_potential_energy_over_the_mean_at_O_eV": 0.65}, "trapped_electrons": {"of_the_highest_filled_level": "In with 5 O has 23% (and gains 0.62 e), In with 5 O has 16% (and gains 0.43 e)", "closest_of_those_metals": "In–In at 3.33 Å, against 3.74 in the perfect film"}}, "search": "14 relaxations at neighbouring places, 15 NEBs and 17 saddles", "ionising": "It can give electrons to the conduction band. In r²SCAN the lowest such way found has its top 0.11 eV over the start. That is only an upper bound, and has no rate, since the band lies well over its true edge at this k-point.", "hops": "None with a converged saddle and its electrons trapped all the way was found within about 3.5 eV, which doesn't show that there is none.", "notes": ["The search went on past any minimum in which its electrons stayed on the same two metals, or in the same lone pair of a Sn, Sb or Ge, and counted that as its own site."]}], "note_on_the_runs": "A run of rough relaxations has up to four, with the time of all and the steps of the longest.", "run_times": ["rough r²SCAN relaxations of a search, in our DFT code, 8 runs (154 atoms): 165 to 1,535 s each on 4 vCPUs (AMD EPYC, Intel Xeon).", "rough r²SCAN bands, with their saddles and descents, in our DFT code, 58 runs (154 atoms): 159 to 5,578 s each on 4 vCPUs (AMD EPYC, Intel Xeon).", "r²SCAN saddle search and single point, in our DFT code, 4 runs (154 atoms): 268 to 854 s each on 8 vCPUs (AMD EPYC, Intel Xeon).", "single points in HSE06, DD-PBE0, HISS, with the search for lower states, in our DFT code, 5 runs (154 atoms): 697 to 1,559 s each on 16 vCPUs (AMD EPYC, Intel Xeon).", "HSE06 saddle search and single point, in our DFT code, 3 runs (154 atoms): 851 to 1,278 s each on 16 vCPUs (AMD EPYC).", "r²SCAN relaxation and single point, in our DFT code, 3 runs (154 atoms): 205 to 380 s each on 8 vCPUs (AMD EPYC, Intel Xeon).", "single points in HSE06, DD-PBE0, HISS, with the search for lower states, in our DFT code (154 atoms): 39 s on one H100.", "HSE06 relaxation and single point, in our DFT code, 2 runs (154 atoms): 521 to 559 s each on 16 vCPUs (AMD EPYC).", "the whole cell's rough r²SCAN force constants, by finite differences, in our DFT code, 7 runs (154 atoms): 142 to 158 s each on one H100.", "HSE06 relaxation and single point, in our DFT code (154 atoms): 37 s on one H100.", "the whole cell's rough r²SCAN force constants, by finite differences, in our DFT code (154 atoms): 2,397 s on 16 vCPUs (AMD EPYC).", "single point with r²SCAN, then the RPA, in our DFT code, 2 runs (154 atoms): 83 to 91 s each on one H100.", "single points in r²SCAN, HSE06, DD-PBE0, HISS, with the search for lower states, in our DFT code, 6 runs (154 atoms): 44 to 76 s each on one H100."]}